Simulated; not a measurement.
{"formula": "Mn4Pt15Al", "space_group": "P4/mmm", "property": "Bader charges", "method": {"name": "r²SCAN, with Bader's analysis of the density", "program": "our DFT code", "known_error": "In our tests on over 100 crystals, our DFT code's and VASP's mean charges of an element differed by 0.01 e in the median, and by about 0.3 e at most, in perchlorates, where our DFT code's match a calculation with all the electrons."}, "notes": ["Sites are numbered by element in the order of the structure's list, and are given only where an element's atoms differ by 0.05 e or more.", "A Bader charge is not an oxidation state: in a salt it's usually smaller, and in an alloy it also counts how the atoms share the space.", "Our own script averages the atoms' charges, and gives any maximum of the density on a bond between two like atoms of a non-metal or metalloid to those atoms.", "Electrons between the atoms, as in an electride, count as an atom's unless the density has a maximum there.", "The values leave out spin–orbit coupling.", "The remaining notes are on the crystal's structure and ground state.", "r²SCAN can give a metal moments that are too large, or that the real one lacks, and can choose the wrong order."], "values": {"mean_charges_e": {"Mn": 1.12, "Pt": -0.45, "Al": 2.19}, "charges_of_unlike_sites_e": {"Pt1": -0.67, "Pt2": -0.37, "Pt3": -0.38, "Pt4": -0.37, "Pt5": -0.56, "Pt6": -0.38}, "mean_basin_volumes_Å3": {"Mn": 9.6, "Pt": 17.0, "Al": 5.1}}, "structure": {"cell": {"a": 3.908, "c": 19.505}, "sites": [["Mn", "2g", 0, 0, 0.1994], ["Mn", "2g", 0, 0, 0.3998], ["Pt", "1c", 0.5, 0.5, 0], ["Pt", "2e", 0, 0.5, 0.5], ["Pt", "2h", 0.5, 0.5, 0.1989], ["Pt", "2h", 0.5, 0.5, 0.3999], ["Pt", "4i", 0, 0.5, 0.0985], ["Pt", "4i", 0, 0.5, 0.2996], ["Al", "1a", 0, 0, 0]], "relaxed_in": "r²SCAN", "starting_structure": "a guess, made by putting other elements into another crystal's structure, and relaxing or resizing it with learned potentials"}, "ground_state": {"method": "r²SCAN", "program": "our DFT code", "energy_above_hull_meV_per_atom": 5, "magnetic_order": "ferromagnetic"}, "run_times": {"this_property": ["Our DFT code, r²SCAN single point with Bader charges (20 atoms, 784 k-points, spin-polarised): 3.4 min on 16 vCPUs (Intel Xeon)."]}}